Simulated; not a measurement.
{"material": "F-43m AlSb(110) on I4₁22 CdAs₂(110)", "family": "junctions of semiconductors and insulators", "design": {"substrate": "CdAs2", "film": "AlSb", "fit": 1}, "method": "One abrupt interface between two stoichiometric slabs in vacuum, at 0 K, with the film strained to the substrate. Indices are on the axes of each space group's standard setting. Each crystal was relaxed beforehand in r²SCAN+rVV10 in VASP. The learned potential PET-MAD ranked its faces and endings, and with D3 chose the arrangement, and but for magnetic metals and some other magnets set the film's thinning and inner displacements and each slab's far face, which DFT holds as they are. r²SCAN+rVV10 in our DFT code (PAW, 480 eV, dipole correction) relaxed up to 6 Å on each side of the interface, and the same atoms of each slab alone, for up to three pairs of endings. The values are those of the pair with the highest work of separation less the cost of its two cuts, which is the potential's less what the bare slabs gain in DFT. Band edges are those of the unstrained bulk crystals in HSE06, plus any spin–orbit shift from r²SCAN in VASP, lined up by the atoms' potentials in each slab's middle, and followed to the interface along any field there.", "check_against_measurements": {"summary": "The valence offsets were compared with published measurements on 103 pairs, whatever face was measured, and the conduction offsets on 40, many of them derived from measured gaps. They were 0.91 and 0.93 eV off (root mean square). Half of the valence offsets were within 0.38 eV, but 19 missed by over 1 eV, and the worst by 3.9 eV. Sorted afterwards, those with a face that is said to be made neutral by a partly filled plane, or with a warning of a field, did no better than predicting no change, and those with a gap of over 6 eV were about 1.2 eV off. The work and the dipole are unchecked. About a fifth of the library was added after this comparison: most of its magnets, ordered alloys and semimetals, every crystal of over 24 atoms, and those with Pr, Nd or a noble gas.", "properties": {"valence offset": {"bar": "missed, with a mean error in a change of 0.92 eV, against a bar of 0.35 and 1.76 for predicting no change", "least_change_taken_as_resolved": "0.95 eV"}, "conduction offset": {"bar": "missed, with a mean error in a change of 0.70 eV, against a bar of 0.35 and 1.42 for predicting no change", "least_change_taken_as_resolved": "0.95 eV"}}}, "known_limit": "Our DFT code often warns that a k-mesh, which is shifted off Γ, lacks the crystal's symmetry. For 107 bulk crystals with that warning, the HSE06 gaps were within 0.1 eV of VASP's. Its effect on the slabs is untested.", "warnings": ["Nothing tests how far the two crystals would react in time, or whether this interface could be grown. Other faces, endings or oxygen contents can give very different values."], "caution": "Some of these results are doubtful; see the notes after them.", "substrate": {"formula": "CdAs2", "space_group": "I4_122", "lattice_lengths_A": [7.997, 7.997, 4.701], "face": "(110)", "cells_in_the_ending": 2, "outer_planes_before_relaxing": "Cd, As₄ at 1.8 Å, Cd₂ at 2.8 Å", "on_the_relaxed_bare_face": "each element's outermost atom lies at a depth of 0.0 Å for Cd and 1.0 Å for As", "hse06_gap_eV": 0.91, "r2scan_rvv10_gap_without_spin_orbit_coupling_eV": 0.6, "spin_orbit_coupling_included": true, "bare_ionisation_energy_eV": 4.52, "bare_electron_affinity_eV": 3.61}, "film": {"formula": "AlSb", "space_group": "F-43m", "lattice_lengths_A": [6.165, 6.165, 6.165], "face": "(110)", "cells_in_the_ending": 1, "outer_planes_before_relaxing": "AlSb, AlSb at 2.2 Å", "on_the_relaxed_bare_face": "each element's outermost atom lies at a depth of 0.0 Å for Sb and 0.8 Å for Al", "note": "The lattice lengths are the unstrained crystal's, and the bare levels the strained film's.", "hse06_gap_eV": 1.55, "r2scan_rvv10_gap_without_spin_orbit_coupling_eV": 1.45, "spin_orbit_coupling_included": true, "bare_ionisation_energy_eV": 5.03, "bare_electron_affinity_eV": 3.48}, "fit": "6 cells of AlSb(110) on 6 of CdAs₂(110), with [001] along [1-11], in 159.5 Å² and 276 atoms; the film is strained by +2.2% and −3.2% in the plane and +0.5% along its normal", "values": {"valence_offset_eV": -0.34, "conduction_offset_eV": 0.31, "work_of_separation_J_per_m2": 0.46, "shortest_distance_across_A": 2.71, "interface_dipole_eV": 0.17, "alignment": "straddling (type I), with the lower conduction edge in CdAs₂ and the higher valence edge in CdAs₂"}, "standard_errors": {}, "definitions": {"valence_offset_eV": "The film's valence edge less the substrate's.", "conduction_offset_eV": "The film's conduction edge less the substrate's.", "work_of_separation_J_per_m2": "The energy to part the interface into two relaxed slabs, with the film still strained.", "shortest_distance_across_A": "The shortest distance between an atom of the substrate and one of the film.", "interface_dipole_eV": "How far joining raises the film's levels against the substrate's, from where a common vacuum level puts them."}, "search": ["the learned potential PET-MAD, with D3's dispersion, relaxed 32 placings, and has a work of separation of 0.58 J/m² for this one", "CdAs₂(110) is made neutral by a partly filled outer plane, and ends, before relaxing and in 2 cells of its face, in Cd, As₄ at 1.8 Å, Cd₂ at 2.8 Å", "AlSb ends, before relaxing and in one cell of its face, in AlSb, AlSb at 2.2 Å"], "other_endings": [], "bonding": "shortest distance across 2.71 Å (Al–Cd, the film's atom first); contacts within 1.17 times their covalent radii and 0.7 Å of both atoms' shortest: Al–Cd 0.6 per nm² at 2.71 Å, Sb–Cd 1.9 per nm² at 2.71–3.27 Å", "structure": {"cell_A": [[4.701, 11.309, 0.0], [-14.103, 0.0, 0.0], [0.0, 0.0, 60.48]], "symbols": "Cd As As As As Cd Cd As As As As Cd Cd As As As As Cd Cd As As As As Cd Cd As As As As Cd Cd As As As As Cd Cd As As As As Cd Cd As As As As Cd Cd As As As As Cd Cd As As As As Cd Cd As As As As Cd Cd As As As As Cd Cd As As As As Cd Cd As As As As Cd Cd As As As As Cd Cd As As As As Cd Cd As As As As Cd Cd As As As As Cd Cd As As As As Cd Cd As As As As Cd Cd As As As As Cd Cd As As As As Cd Cd As As As As Cd Cd As As As As Cd Al Sb Al Sb Al Sb Al Sb Al Sb Al Sb Al Sb Al Sb Al Sb Al Sb Al Sb Al Sb Al Sb Al Sb Al Sb Al Sb Al Sb Al Sb Al Sb Al Sb Al Sb Al Sb Al Sb Al Sb Al Sb Al Sb Al Sb Al Sb Al Sb Al Sb Al Sb Al Sb Al Sb Al Sb Al Sb Al Sb Al Sb Al Sb Al Sb Al Sb Al Sb Al Sb Al Sb Al Sb Al Sb Al Sb Al Sb Al Sb Al Sb Al Sb Al Sb Al Sb Al Sb Al Sb Al Sb Al Sb Al Sb Al Sb Al Sb Al Sb Al Sb Al Sb Al Sb Al Sb Al Sb Al Sb", "substrate_atoms": 144, "positions_from_the_learned_potential_A": [[-4.68, 11.26, 7.06], [-7.54, 1.12, 8.53], [-8.77, 4.64, 8.4], [-5.34, 6.67, 8.39], [-6.57, 10.19, 8.54], [-5.77, 3.0, 9.57], [-8.33, 8.3, 9.58], [-7.67, 4.6, 10.57], [-8.82, 1.07, 10.6], [-5.27, 10.23, 10.61], [-6.44, 6.7, 10.57], [-11.75, 0.0, 12.35], [-4.7, 5.65, 12.35], [-5.29, 1.07, 14.1], [-6.46, 4.58, 14.1], [-7.64, 6.73, 14.1], [-8.81, 10.24, 14.1], [-8.23, 2.83, 15.17], [-5.88, 8.48, 15.17], [-5.29, 4.58, 16.25], [-6.46, 1.07, 16.25], [-7.64, 10.24, 16.25], [-8.81, 6.73, 16.25], [-9.4, 0.0, 18.0], [-7.05, 5.65, 18.0], [-7.64, 1.07, 19.76], [-8.81, 4.58, 19.76], [-5.29, 6.73, 19.76], [-6.46, 10.24, 19.76], [-5.88, 2.83, 20.83], [-8.23, 8.48, 20.83], [-7.64, 4.58, 21.9], [-8.81, 1.07, 21.9], [-5.29, 10.24, 21.9], [-6.46, 6.73, 21.9], [-7.05, 11.31, 23.69], [-4.68, 5.68, 23.68], [-5.34, 1.07, 25.5], [-6.48, 4.62, 25.38], [-7.56, 6.79, 25.32], [-8.77, 10.26, 25.48], [-8.16, 2.73, 26.51], [-5.85, 8.57, 26.68], [-5.25, 4.58, 27.49], [-6.46, 1.04, 27.67], [-7.64, 10.3, 27.65], [-8.83, 6.82, 27.4], [-7.16, 5.54, 28.99], [0.02, 11.26, 7.06], [-2.84, 1.12, 8.53], [-4.07, 4.64, 8.4], [-0.64, 6.67, 8.39], [-1.86, 10.19, 8.54], [-1.07, 3.0, 9.57], [-3.63, 8.3, 9.58], [-2.97, 4.6, 10.57], [-4.12, 1.07, 10.6], [-0.57, 10.23, 10.61], [-1.74, 6.7, 10.57], [-7.05, 0.0, 12.35], [-0.0, 5.65, 12.35], [-0.59, 1.07, 14.1], [-1.76, 4.58, 14.1], [-2.94, 6.73, 14.1], [-4.11, 10.24, 14.1], [-3.53, 2.83, 15.17], [-1.18, 8.48, 15.17], [-0.59, 4.58, 16.25], [-1.76, 1.07, 16.25], [-2.94, 10.24, 16.25], [-4.11, 6.73, 16.25], [-4.7, 0.0, 18.0], [-2.35, 5.65, 18.0], [-2.94, 1.07, 19.76], [-4.11, 4.58, 19.76], [-0.59, 6.73, 19.76], [-1.76, 10.24, 19.76], [-1.18, 2.83, 20.83], [-3.53, 8.48, 20.83], [-2.94, 4.58, 21.9], [-4.11, 1.07, 21.9], [-0.59, 10.24, 21.9], [-1.76, 6.73, 21.9], [-2.35, 11.31, 23.71], [-0.03, 5.62, 23.65], [-0.59, 1.05, 25.44], [-1.82, 4.57, 25.37], [-2.94, 6.72, 25.45], [-4.1, 10.27, 25.47], [-3.48, 2.71, 26.55], [-1.27, 8.62, 26.57], [-0.57, 4.54, 27.44], [-1.73, 1.02, 27.59], [-3.0, 10.29, 27.65], [-4.07, 6.68, 27.62], [-2.22, 5.5, 29.42], [-9.38, 11.26, 7.06], [-12.24, 1.12, 8.53], [0.64, 4.64, 8.4], [-10.04, 6.67, 8.39], [2.84, 10.19, 8.54], [-10.47, 3.0, 9.57], [1.07, 8.3, 9.58], [1.73, 4.6, 10.57], [-13.53, 1.07, 10.6], [4.13, 10.23, 10.61], [-11.14, 6.7, 10.57], [-2.35, 0.0, 12.35], [-9.4, 5.65, 12.35], [-9.99, 1.07, 14.1], [-11.16, 4.58, 14.1], [1.76, 6.73, 14.1], [0.59, 10.24, 14.1], [1.18, 2.83, 15.17], [3.53, 8.48, 15.17], [-9.99, 4.58, 16.25], [-11.16, 1.07, 16.25], [1.76, 10.24, 16.25], [0.59, 6.73, 16.25], [-0.0, 0.0, 18.0], [2.35, 5.65, 18.0], [-12.34, 1.07, 19.76], [0.59, 4.58, 19.76], [-9.99, 6.73, 19.76], [2.94, 10.24, 19.76], [-10.58, 2.83, 20.83], [1.18, 8.48, 20.83], [1.76, 4.58, 21.9], [-13.51, 1.07, 21.9], [4.11, 10.24, 21.9], [-11.16, 6.73, 21.9], [2.34, 11.3, 23.71], [-9.38, 5.68, 23.66], [-10.01, 1.07, 25.45], [-11.16, 4.6, 25.35], [1.77, 6.73, 25.28], [0.57, 10.27, 25.49], [-12.87, 2.75, 26.54], [3.42, 8.64, 26.43], [-9.95, 4.65, 27.47], [-11.13, 1.07, 27.61], [1.72, 10.28, 27.64], [0.49, 6.71, 27.34], [2.53, 6.17, 28.88], [-6.49, 2.95, 52.61], [-7.92, 5.02, 53.42], [-7.5, 6.25, 51.08], [-4.9, 6.72, 50.94], [-6.7, 2.52, 48.77], [-8.02, 4.87, 48.82], [-7.48, 6.27, 46.6], [-4.89, 6.73, 46.6], [-6.7, 2.5, 44.41], [-8.02, 4.84, 44.41], [-7.48, 6.27, 42.22], [-4.89, 6.73, 42.22], [-6.7, 2.5, 40.03], [-8.02, 4.84, 40.03], [-7.48, 6.27, 37.84], [-4.89, 6.73, 37.84], [-6.72, 2.51, 35.68], [-8.02, 4.87, 35.64], [-7.41, 6.38, 33.52], [-4.82, 6.76, 33.42], [-6.39, 2.74, 31.84], [-8.03, 4.8, 31.46], [-4.14, 8.6, 52.61], [-5.57, 10.68, 53.42], [-9.85, 0.6, 51.08], [-7.25, 1.07, 50.94], [-4.35, 8.18, 48.77], [-5.67, 10.53, 48.82], [-9.83, 0.61, 46.6], [-7.24, 1.07, 46.6], [-4.35, 8.15, 44.41], [-5.67, 10.5, 44.41], [-9.83, 0.61, 42.22], [-7.24, 1.07, 42.22], [-4.35, 8.15, 40.03], [-5.67, 10.5, 40.03], [-9.83, 0.61, 37.84], [-7.24, 1.07, 37.84], [-4.33, 8.15, 35.66], [-5.65, 10.49, 35.63], [-9.85, 0.48, 33.33], [-7.24, 0.98, 33.55], [-4.1, 8.67, 31.73], [-5.52, 10.73, 30.91], [-10.4, 4.83, 52.61], [2.27, 6.91, 53.42], [2.68, 8.14, 51.08], [-8.82, 8.6, 50.94], [-10.62, 4.41, 48.77], [2.17, 6.76, 48.82], [2.7, 8.15, 46.6], [-8.8, 8.61, 46.6], [-10.62, 4.38, 44.41], [2.16, 6.73, 44.41], [2.7, 8.15, 42.22], [-8.8, 8.61, 42.22], [-10.62, 4.38, 40.03], [2.16, 6.73, 40.03], [2.7, 8.15, 37.84], [-8.8, 8.61, 37.84], [-10.62, 4.39, 35.67], [2.17, 6.75, 35.63], [2.73, 8.28, 33.5], [-8.78, 8.69, 33.43], [-10.61, 4.65, 31.99], [1.97, 6.71, 31.47], [-8.05, 10.49, 52.61], [-0.08, 1.25, 53.42], [0.33, 2.48, 51.08], [-11.17, 2.95, 50.94], [-8.27, 10.06, 48.77], [-0.18, 1.1, 48.82], [0.35, 2.5, 46.6], [-11.15, 2.96, 46.6], [-8.27, 10.04, 44.41], [-0.19, 1.07, 44.41], [0.35, 2.5, 42.22], [-11.15, 2.96, 42.22], [-8.27, 10.04, 40.03], [-0.19, 1.07, 40.03], [0.35, 2.5, 37.84], [-11.15, 2.96, 37.84], [-8.26, 10.07, 35.68], [-0.2, 1.09, 35.64], [0.25, 2.45, 33.36], [-11.23, 2.78, 33.62], [-8.01, 10.54, 31.69], [-0.02, 1.33, 30.93], [-0.22, 6.72, 52.61], [-1.65, 8.79, 53.42], [-1.24, 10.02, 51.08], [1.37, 10.49, 50.94], [-0.43, 6.29, 48.77], [-1.75, 8.64, 48.82], [-1.22, 10.04, 46.6], [1.38, 10.5, 46.6], [-0.43, 6.27, 44.41], [-1.75, 8.61, 44.41], [-1.22, 10.04, 42.22], [1.38, 10.5, 42.22], [-0.43, 6.27, 40.03], [-1.75, 8.61, 40.03], [-1.22, 10.04, 37.84], [1.38, 10.5, 37.84], [-0.43, 6.29, 35.69], [-1.73, 8.63, 35.64], [-1.22, 9.96, 33.37], [1.36, 10.57, 33.47], [-0.74, 6.39, 31.44], [-1.61, 8.89, 30.98], [-2.57, 1.06, 52.61], [-4.0, 3.14, 53.42], [-3.59, 4.37, 51.08], [-0.98, 4.84, 50.94], [-2.78, 0.64, 48.77], [-4.1, 2.99, 48.82], [-3.57, 4.38, 46.6], [-0.97, 4.84, 46.6], [-2.78, 0.61, 44.41], [-4.1, 2.96, 44.41], [-3.57, 4.38, 42.22], [-0.97, 4.84, 42.22], [-2.78, 0.61, 40.03], [-4.1, 2.96, 40.03], [-3.57, 4.38, 37.84], [-0.97, 4.84, 37.84], [-2.8, 0.65, 35.69], [-4.13, 2.98, 35.63], [-3.59, 4.35, 33.39], [-1.01, 4.83, 33.56], [-2.48, 1.06, 31.74], [-3.95, 3.15, 30.98]], "relaxed_positions_A": [[-4.68, 11.26, 7.06], [-7.54, 1.12, 8.53], [-8.77, 4.64, 8.4], [-5.34, 6.67, 8.39], [-6.57, 10.19, 8.54], [-5.77, 3.0, 9.57], [-8.33, 8.3, 9.58], [-7.67, 4.6, 10.57], [-8.82, 1.07, 10.6], [-5.27, 10.23, 10.61], [-6.44, 6.7, 10.57], [-11.75, 0.0, 12.35], [-4.7, 5.65, 12.35], [-5.29, 1.07, 14.1], [-6.46, 4.58, 14.1], [-7.64, 6.73, 14.1], [-8.81, 10.24, 14.1], [-8.23, 2.83, 15.17], [-5.88, 8.48, 15.17], [-5.29, 4.58, 16.25], [-6.46, 1.07, 16.25], [-7.64, 10.24, 16.25], [-8.81, 6.73, 16.25], [-9.4, 0.0, 18.0], [-7.05, 5.65, 18.0], [-7.64, 1.07, 19.76], [-8.81, 4.58, 19.76], [-5.29, 6.73, 19.76], [-6.46, 10.24, 19.76], [-5.88, 2.83, 20.83], [-8.23, 8.48, 20.83], [-7.64, 4.58, 21.9], [-8.81, 1.07, 21.9], [-5.29, 10.24, 21.9], [-6.46, 6.73, 21.9], [-7.05, 11.31, 23.68], [-4.68, 5.7, 23.69], [-5.35, 1.09, 25.49], [-6.49, 4.62, 25.39], [-7.57, 6.81, 25.32], [-8.77, 10.26, 25.48], [-8.16, 2.71, 26.53], [-5.87, 8.6, 26.67], [-5.24, 4.56, 27.49], [-6.45, 1.04, 27.7], [-7.68, 10.31, 27.69], [-8.85, 6.84, 27.41], [-7.13, 5.6, 28.92], [0.02, 11.26, 7.06], [-2.84, 1.12, 8.53], [-4.07, 4.64, 8.4], [-0.64, 6.67, 8.39], [-1.86, 10.19, 8.54], [-1.07, 3.0, 9.57], [-3.63, 8.3, 9.58], [-2.97, 4.6, 10.57], [-4.12, 1.07, 10.6], [-0.57, 10.23, 10.61], [-1.74, 6.7, 10.57], [-7.05, 0.0, 12.35], [0.0, 5.65, 12.35], [-0.59, 1.07, 14.1], [-1.76, 4.58, 14.1], [-2.94, 6.73, 14.1], [-4.11, 10.24, 14.1], [-3.53, 2.83, 15.17], [-1.18, 8.48, 15.17], [-0.59, 4.58, 16.25], [-1.76, 1.07, 16.25], [-2.94, 10.24, 16.25], [-4.11, 6.73, 16.25], [-4.7, 0.0, 18.0], [-2.35, 5.65, 18.0], [-2.94, 1.07, 19.76], [-4.11, 4.58, 19.76], [-0.59, 6.73, 19.76], [-1.76, 10.24, 19.76], [-1.18, 2.83, 20.83], [-3.53, 8.48, 20.83], [-2.94, 4.58, 21.9], [-4.11, 1.07, 21.9], [-0.59, 10.24, 21.9], [-1.76, 6.73, 21.9], [-2.35, 11.31, 23.69], [-0.03, 5.63, 23.64], [-0.59, 1.07, 25.44], [-1.81, 4.57, 25.4], [-2.94, 6.74, 25.48], [-4.11, 10.26, 25.44], [-3.47, 2.69, 26.52], [-1.28, 8.65, 26.57], [-0.52, 4.55, 27.46], [-1.71, 1.04, 27.62], [-3.04, 10.31, 27.65], [-4.1, 6.7, 27.64], [-2.27, 5.47, 29.33], [-9.38, 11.26, 7.06], [-12.24, 1.12, 8.53], [0.64, 4.64, 8.4], [-10.04, 6.67, 8.39], [2.84, 10.19, 8.54], [-10.47, 3.0, 9.57], [1.07, 8.3, 9.58], [1.73, 4.6, 10.57], [-13.53, 1.07, 10.6], [4.13, 10.23, 10.61], [-11.14, 6.7, 10.57], [-2.35, 0.0, 12.35], [-9.4, 5.65, 12.35], [-9.99, 1.07, 14.1], [-11.16, 4.58, 14.1], [1.76, 6.73, 14.1], [0.59, 10.24, 14.1], [1.18, 2.83, 15.17], [3.53, 8.48, 15.17], [-9.99, 4.58, 16.25], [-11.16, 1.07, 16.25], [1.76, 10.24, 16.25], [0.59, 6.73, 16.25], [0.0, 0.0, 18.0], [2.35, 5.65, 18.0], [-12.34, 1.07, 19.76], [0.59, 4.58, 19.76], [-9.99, 6.73, 19.76], [2.94, 10.24, 19.76], [-10.58, 2.83, 20.83], [1.18, 8.48, 20.83], [1.76, 4.58, 21.9], [-13.51, 1.07, 21.9], [4.11, 10.24, 21.9], [-11.16, 6.73, 21.9], [2.34, 11.3, 23.7], [-9.38, 5.67, 23.66], [-10.02, 1.08, 25.43], [-11.17, 4.6, 25.37], [1.76, 6.76, 25.29], [0.58, 10.28, 25.49], [-12.85, 2.73, 26.53], [3.4, 8.68, 26.43], [-9.94, 4.63, 27.49], [-11.11, 1.06, 27.64], [1.7, 10.3, 27.69], [0.48, 6.76, 27.37], [2.61, 6.32, 28.77], [-6.48, 2.94, 52.58], [-7.91, 5.02, 53.39], [-7.5, 6.25, 51.05], [-4.89, 6.72, 50.9], [-6.7, 2.52, 48.73], [-8.01, 4.87, 48.78], [-7.48, 6.27, 46.57], [-4.88, 6.72, 46.57], [-6.69, 2.5, 44.38], [-8.02, 4.84, 44.38], [-7.48, 6.27, 42.19], [-4.88, 6.72, 42.19], [-6.69, 2.5, 40.0], [-8.02, 4.84, 40.0], [-7.48, 6.27, 37.81], [-4.88, 6.72, 37.81], [-6.71, 2.51, 35.64], [-8.01, 4.87, 35.61], [-7.42, 6.35, 33.45], [-4.81, 6.74, 33.37], [-6.4, 2.71, 31.73], [-8.01, 4.77, 31.37], [-4.13, 8.6, 52.58], [-5.56, 10.67, 53.39], [-9.85, 0.6, 51.05], [-7.24, 1.06, 50.9], [-4.35, 8.17, 48.73], [-5.66, 10.53, 48.78], [-9.83, 0.61, 46.57], [-7.23, 1.07, 46.57], [-4.34, 8.15, 44.38], [-5.67, 10.49, 44.38], [-9.83, 0.61, 42.19], [-7.23, 1.07, 42.19], [-4.34, 8.15, 40.0], [-5.67, 10.49, 40.0], [-9.83, 0.61, 37.81], [-7.23, 1.07, 37.81], [-4.32, 8.14, 35.62], [-5.64, 10.48, 35.6], [-9.83, 0.48, 33.31], [-7.22, 0.98, 33.51], [-4.07, 8.65, 31.64], [-5.48, 10.75, 30.86], [-10.4, 4.83, 52.58], [2.27, 6.9, 53.39], [2.69, 8.13, 51.05], [-8.81, 8.6, 50.9], [-10.61, 4.4, 48.73], [2.17, 6.76, 48.78], [2.71, 8.15, 46.57], [-8.8, 8.61, 46.57], [-10.61, 4.38, 44.38], [2.17, 6.72, 44.38], [2.71, 8.15, 42.19], [-8.8, 8.61, 42.19], [-10.61, 4.38, 40.0], [2.17, 6.72, 40.0], [2.71, 8.15, 37.81], [-8.8, 8.61, 37.81], [-10.62, 4.39, 35.63], [2.18, 6.75, 35.6], [2.75, 8.24, 33.44], [-8.76, 8.68, 33.35], [-10.59, 4.63, 31.85], [2.0, 6.71, 31.39], [-8.05, 10.48, 52.58], [-0.08, 1.25, 53.39], [0.34, 2.48, 51.05], [-11.16, 2.95, 50.9], [-8.26, 10.06, 48.73], [-0.18, 1.1, 48.78], [0.36, 2.5, 46.57], [-11.15, 2.96, 46.57], [-8.26, 10.04, 44.38], [-0.18, 1.07, 44.38], [0.36, 2.5, 42.19], [-11.15, 2.96, 42.19], [-8.26, 10.04, 40.0], [-0.18, 1.07, 40.0], [0.36, 2.5, 37.81], [-11.15, 2.96, 37.81], [-8.26, 10.05, 35.62], [-0.19, 1.07, 35.61], [0.27, 2.43, 33.34], [-11.21, 2.79, 33.56], [-8.01, 10.52, 31.56], [-0.01, 1.35, 30.86], [-0.21, 6.71, 52.58], [-1.64, 8.79, 53.39], [-1.23, 10.02, 51.05], [1.37, 10.49, 50.9], [-0.43, 6.29, 48.73], [-1.74, 8.64, 48.78], [-1.21, 10.04, 46.57], [1.39, 10.49, 46.57], [-0.43, 6.27, 44.38], [-1.75, 8.61, 44.38], [-1.21, 10.04, 42.19], [1.39, 10.49, 42.19], [-0.43, 6.27, 40.0], [-1.75, 8.61, 40.0], [-1.21, 10.04, 37.81], [1.39, 10.49, 37.81], [-0.43, 6.27, 35.64], [-1.72, 8.62, 35.61], [-1.2, 9.94, 33.33], [1.39, 10.55, 33.41], [-0.69, 6.36, 31.35], [-1.57, 8.88, 30.92], [-2.56, 1.06, 52.58], [-3.99, 3.13, 53.39], [-3.58, 4.36, 51.05], [-0.98, 4.83, 50.9], [-2.78, 0.63, 48.73], [-4.09, 2.99, 48.78], [-3.56, 4.38, 46.57], [-0.96, 4.84, 46.57], [-2.78, 0.61, 44.38], [-4.1, 2.96, 44.38], [-3.56, 4.38, 42.19], [-0.96, 4.84, 42.19], [-2.78, 0.61, 40.0], [-4.1, 2.96, 40.0], [-3.56, 4.38, 37.81], [-0.96, 4.84, 37.81], [-2.79, 0.63, 35.64], [-4.12, 2.97, 35.61], [-3.57, 4.33, 33.36], [-0.99, 4.81, 33.5], [-2.49, 1.01, 31.6], [-3.94, 3.16, 30.93]], "largest_force_eV_per_A": 0.037}, "notes_on_the_results": {"warnings": ["The slab of CdAs₂ carries a field, by which its levels are put 0.13 eV higher at the interface than in its middle. The values are less sure for that.", "Alone, the slab of CdAs₂ has states deep in its gap, as a face that isn't fully reconstructed does. Its bare levels, the dipole and the work may therefore be far from a real surface's, and so may the line-up where the crystals hardly bond.", "The joined cell has next to no gap in r²SCAN, so the offsets depend on how the states there are filled."]}, "run_times": ["structure search with the learned potential PET-MAD and D3 (276 atoms): 596 s on 16 vCPUs (AMD EPYC).", "r²SCAN+rVV10 potentials and edges of a bulk crystal in our DFT code, 2 runs (2 to 6 atoms): 7 to 8 s each on 16 vCPUs (AMD EPYC).", "HSE06 band edges of a bulk crystal in our DFT code, 2 runs (2 to 6 atoms): 15 to 24 s each on 16 vCPUs (AMD EPYC).", "r²SCAN+rVV10 relaxation of a slab in our DFT code (276 atoms): 1,052 s on 60 vCPUs (AMD EPYC).", "r²SCAN+rVV10 single point of a slab in our DFT code (276 atoms): 641 s on 60 vCPUs (Intel Xeon).", "r²SCAN+rVV10 relaxation of a slab in our DFT code, 2 runs (132 to 144 atoms): 85 to 822 s each on 16 vCPUs (AMD EPYC).", "r²SCAN+rVV10 single point of a slab in our DFT code, 2 runs (132 to 144 atoms): 84 to 250 s each on 16 vCPUs (Intel Xeon).", "r²SCAN+rVV10 relaxation of a slab in our DFT code, with no result as it stopped with an error, 2 runs: 476 to 498 s each on 16 vCPUs (AMD EPYC).", "r²SCAN+rVV10 single point of a slab in our DFT code, with no result as it stopped with an error, 2 runs: 403 to 405 s each on 16 vCPUs (AMD EPYC)."]}